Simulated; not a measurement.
{"reaction": "Ti(CH3CH(CH3)O)4 + HCl → Ti(CH3CH(CH3)O)3Cl + CH3CH(CH3)OH", "what": "Protolysis in the gas: the Cl of HCl takes the place of CH3CH(CH3)O on Ti, and that leaves with its H.", "abbreviations": {"CH3CH(CH3)O": "isopropoxide"}, "about": "One reaction of two uncharged molecules in the gas. The first is a precursor for atomic layer or chemical vapour deposition, a fragment of one or the product of its earlier exchanges, and the other a co-reactant, etchant, by-product or radical that it may meet. Such reactions run where doses overlap, and are only analogues of those on a surface. The reaction was listed by rule, so the same pair may react faster in another way, and its molecules may never have been made. Each is taken as a monomer, though some, such as BH3 and many of Al's, dimerise. Formulas show which atoms are joined, and no multiple bonds.", "method": {"program": "PySCF 2.15.1, in Gaussian basis sets with density fitting. Elements beyond Kr have scalar-relativistic core potentials, and lighter ones no relativity.", "search": "The learned potential OrbMol-v2 searched each molecule's shapes, conformers and spins. It sought the path from random guesses with the bonds half made, and by drawing the free molecules together, and followed each saddle down on both sides. Isomers of one complex are taken to interconvert freely.", "structures": "The lowest few forms of each molecule and the lowest path's saddles were relaxed in ωB97X-D3(BJ), in def2-TZVP with def2-SVP on C and H. So were that path's intermediates, and the reactants' complex and the deepest one where the potential binds them by over 34 kJ/mol, in one whole spin. That functional also gave the harmonic vibrations (by finite differences), the dipoles, the Mayer bond orders and the Hirshfeld charges, whose free atoms are spherical, spin-restricted Hartree–Fock ones.", "energies": "Single points on those structures in def2-TZVPD, with no counterpoise correction. ωB97M-V is the main method, and each molecule has the spin that is lowest in it. Open shells are unrestricted, and so is a singlet saddle, pair's complex or molecule with a partly filled d shell, where ωB97X-D3(BJ) finds that lower. Those states were tested for stability only in that functional, from which the others start. The d⁰ molecules of Cr, Ru and Os were tested too, unless a doubt says otherwise, but are taken as open shells only where all four functionals prefer that by 8 kJ/mol or more, since exact exchange favours it. Other singlet molecules are restricted and untested. r²SCAN has no exact exchange, and usually puts barriers too low. Spin–orbit coupling is left out, but for the levels of free O, OH and halogen atoms, which are from separate first-order PBE0 runs in our DFT code.", "thermal_terms": "Ideal gases at 1 bar, of rigid rotors with unscaled harmonic vibrations, each in one conformer. The entropy of modes under about 100 cm⁻¹ is damped by Grimme's formula. All the methods share these terms.", "rates": "Transition-state theory from the free reactants over each saddle, with Eckart's tunnelling. That is in series with their meeting, as hard spheres 5 Å across, and with the products' parting, by detailed balance with such a meeting (or for a single product, with its falling apart at kT/h). They're forward rates, in the limit of high pressure, with any complex in a steady state. An error of 10 kJ/mol changes one eightfold at 300 °C. The shared entropies' error can be tenfold too, and isn't in the spread."}, "known_errors": ["Against measurements on small molecules, ωB97M-V missed three of our five marks. Its reaction enthalpies are off by 7 kJ/mol on average (8%) in 27 cases with no transition metal, which passed, and by 20 (24%) in 14 with one, which missed. Its 16 rates of abstraction are off threefold on average, which passed. Its 12 other rates are off twentyfold, and their changes between like cases by 106%, which missed. The worst are its only two of transition metals: Ti(NMe2)4 with NH3 is ten million times too slow, for no known reason, and Fe(CO)4 with H2, which changes spin, 20,000 times too fast. Its 20 activation energies are off by 7 kJ/mol (42%), which missed. In that order CCSD(T), which lacks that Ti case, is off by 6%, 16%, elevenfold, eightfold and 21%. Four more cases have no calculated rate. Nearly all the rates are of silanes and germanes, and none is of Mo, W, Ru, Rh or Ir, nor of an exchange between centres, a silylation, an addition to an oxo or a transfer of O.", "In 47 random cases with a rate, most of them small, a separate search from other random starts gave one over ten times higher in 1 (2%), by 300,000 times, and over ten times lower in 2.", "DFT refines only the potential's lowest saddle for a stage, unless that fails. "], "molecules": {"Ti(CH3CH(CH3)O)4": {"spin": "singlet", "reacting_bonds": ["Ti–O 1.80 Å, order 0.97"], "dipole_D": 1.96, "symmetry_number": 1}, "HCl": {"spin": "singlet", "reacting_bonds": ["H–Cl 1.28 Å, order 0.99"], "dipole_D": 1.26, "symmetry_number": 1}, "Ti(CH3CH(CH3)O)3Cl": {"spin": "singlet", "reacting_bonds": ["Ti–Cl 2.25 Å, order 1.00"], "dipole_D": 4.19, "symmetry_number": 3}, "CH3CH(CH3)OH": {"spin": "singlet", "reacting_bonds": ["H–O 0.96 Å, order 0.98"], "dipole_D": 1.7, "symmetry_number": 1}}, "reaction_enthalpy_at_298_K_kJ_mol": {"ωB97M-V": -27.0, "PW6B95-D3(BJ)": -27.2, "PBE0-D3(BJ)": -31.4, "r²SCAN-D4": -30.6, "range": "4.4 kJ/mol, 15% of their mean size", "signs": "agree"}, "of_which_zero_point_kJ_mol": 11.8, "reaction_entropy_at_298_K_J_mol_K": 36.4, "ωB97M-V_reaction_free_energy_at_1_bar_kJ_mol": {"100 °C": -41.3, "200 °C": -45.8, "300 °C": -50.2, "400 °C": -54.8}, "paths": [{"whole_spin": "singlet", "tries": 224, "path": "The lowest found. A lower one may exist.", "stages": [{"imaginary_mode_cm-1": "165i", "enthalpy_over_the_free_reactants_at_298_K_kJ_mol": {"ωB97M-V": -30.5, "PW6B95-D3(BJ)": -28.0, "PBE0-D3(BJ)": -39.0, "r²SCAN-D4": -42.4, "range": "14.4 kJ/mol, 41% of their mean size", "signs": "agree"}, "of_which_zero_point_kJ_mol": 3.8, "entropy_at_298_K_J_mol_K": -154.6, "parting": ["Ti–O 1.93 Å, order 0.60", "H–Cl 1.57 Å, order 0.54"], "forming": ["Ti–Cl 3.46 Å, order 0.16", "H–O 1.18 Å, order 0.44"], "charge_on_the_first_reactants_atoms_e": 0.25, "structure_Å": "Ti 0.00 0.00 0.00; C -2.00 -3.06 1.50; H -1.73 -2.46 2.38; H -2.97 -3.54 1.70; H -1.24 -3.85 1.37; C -2.08 -2.20 0.25; H -2.84 -1.40 0.39; C -2.43 -2.98 -1.00; H -1.65 -3.74 -1.21; H -2.50 -2.30 -1.86; H -3.40 -3.49 -0.88; O -0.82 -1.56 0.06; C 0.12 1.57 -3.99; H -0.97 1.64 -4.19; H 0.46 2.54 -3.61; H 0.63 1.36 -4.94; C 0.40 0.47 -2.98; H 1.48 0.44 -2.75; C -0.06 -0.91 -3.44; H 0.45 -1.19 -4.36; H -1.15 -0.90 -3.63; H 0.15 -1.67 -2.67; O -0.24 0.82 -1.73; C 2.85 0.44 2.13; H 3.72 0.97 2.54; H 2.88 -0.60 2.48; H 1.93 0.91 2.53; C 2.85 0.49 0.61; H 3.76 0.00 0.23; C 2.78 1.92 0.07; H 1.87 2.42 0.44; H 2.75 1.91 -1.03; H 3.66 2.50 0.39; O 1.76 -0.28 0.10; C -2.68 1.04 2.29; H -2.39 0.09 2.77; H -3.20 0.82 1.35; H -3.36 1.57 2.97; C -1.45 1.89 2.01; H -0.92 2.12 2.95; C -1.78 3.19 1.28; H -2.29 2.97 0.33; H -0.87 3.77 1.08; H -2.45 3.81 1.90; O -0.53 1.15 1.21; Cl -2.97 0.83 -1.57; H -1.42 0.90 -1.80"}], "lowest_complexes_found": [{"what": "the products' complex", "enthalpy_over_the_free_reactants_at_298_K_kJ_mol": {"ωB97M-V": -77.2, "PW6B95-D3(BJ)": -73.3, "PBE0-D3(BJ)": -74.4, "r²SCAN-D4": -78.8, "range": "5.5 kJ/mol, 7% of their mean size", "signs": "agree"}, "entropy_at_298_K_J_mol_K": -149.5, "parting": ["Ti–O 2.24 Å, order 0.35", "H–Cl 2.43 Å, order 0.04"], "forming": ["Ti–Cl 2.33 Å, order 0.87", "H–O 0.97 Å, order 0.92"], "charge_on_the_first_reactants_atoms_e": 0.1}, {"what": "the reactants' complex", "enthalpy_over_the_free_reactants_at_298_K_kJ_mol": {"ωB97M-V": -35.1, "PW6B95-D3(BJ)": -34.7, "PBE0-D3(BJ)": -40.7, "r²SCAN-D4": -40.9, "range": "6.2 kJ/mol, 16% of their mean size", "signs": "agree"}, "entropy_at_298_K_J_mol_K": -143.0, "parting": ["Ti–O 1.85 Å, order 0.78", "H–Cl 1.33 Å, order 0.87"], "forming": ["Ti–Cl 4.13 Å, order 0.04", "H–O 1.63 Å, order 0.08"], "charge_on_the_first_reactants_atoms_e": 0.1}]}], "rates": {"°C": [100, 200, 300, 400], "log10_rate_constant_cm3_per_molecule_and_s": {"ωB97M-V": [-10.3, -11.0, -11.5, -11.8], "PW6B95-D3(BJ)": [-10.6, -11.3, -11.7, -12.0], "PBE0-D3(BJ)": [-9.6, -10.1, -10.7, -11.1], "r²SCAN-D4": [-9.5, -9.9, -10.4, -10.9], "range": [1.1, 1.4, 1.3, 1.1]}, "ωB97M-V_log10_chance_per_collision": [-0.9, -1.7, -2.2, -2.5], "ωB97M-V_limited_at_300_°C_by": "a saddle", "ωB97M-V_tunnelling_factor_at_the_highest_saddle": [1.0, 1.0, 1.0, 1.0]}, "doubts": ["Some of these results are doubtful; see the notes after them."], "notes_on_the_results": {"doubts": ["Its highest saddle lies below the free reactants in electronic energy, where transition-state theory overstates the rate. No barrier was sought on the way into the complex before it."]}, "run_times": ["search over shapes, conformers and spins, with the learned potential OrbMol-v2, 2 runs (35 to 45 atoms): 196 to 238 s each on 16 vCPUs (AMD EPYC).", "ωB97X-D3(BJ) relaxations and vibrations, and single points in four functionals, in PySCF (45 atoms): 8,391 s on 32 vCPUs (Intel Xeon).", "search over shapes, conformers and spins, with the learned potential OrbMol-v2, 2 runs (2 to 12 atoms): 10 to 19 s each on 4 vCPUs (AMD EPYC).", "ωB97X-D3(BJ) relaxations and vibrations, and single points in four functionals, in PySCF, 2 runs (2 to 12 atoms): 8 to 201 s each on 4 vCPUs (AMD EPYC).", "ωB97X-D3(BJ) relaxations and vibrations, and single points in four functionals, in PySCF (35 atoms): 5,769 s on 16 vCPUs (AMD EPYC).", "search for a reaction's path, with the learned potential OrbMol-v2 (47 atoms): 3,752 s on 16 vCPUs (AMD EPYC).", "ωB97X-D3(BJ) saddle search and vibrations, and single points in four functionals, in PySCF (47 atoms): 15,626 s on 32 vCPUs (AMD EPYC).", "ωB97X-D3(BJ) relaxation of a complex, its vibrations, and single points in four functionals, in PySCF, 2 runs (47 atoms): 12,532 to 13,980 s each on 32 vCPUs (AMD EPYC, Intel Xeon).", "search for a reaction's path, with the learned potential OrbMol-v2 (47 atoms): 2,816 s on 32 vCPUs (AMD EPYC)."]}